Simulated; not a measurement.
{"series": "OH replaced by X (1.7 per nm², or 1/2 for each (1×1) cell of the unreconstructed face (a tetragonal cell, with twice the cubic one's area)), on a rearranged form of hydroxylated tetragonal SrTiO₃(001), SrO-ended, with OH that bridge two Sr and lattice OH", "what_changes": "the halogen X", "about": "These values are gathered from the members' own records, and the series may have further members that aren't given here. A pair of members is compared in the methods that have both. The methods disagree on it if two put it in opposite orders, each by more than any stated margin, and it's otherwise too close to tell if one is within that margin. Signs are counted likewise. A percentage is null where the mean size is within the margin. Agreement between methods doesn't show that they're right.", "quantities": [{"quantity": "the mean energy of OH(surface) + HX(g) → X(surface) + H₂O(g), in eV", "methods_and_checks": ["r²SCAN+rVV10, on the lowest structures that a search on learned potentials and DFT's relaxations found. A mean or a change counts from the starting surface. RPBE, rev-vdW-DF2 and HSE06 are single points on the r²SCAN+rVV10 structures and lattice, and of those only rev-vdW-DF2 has dispersion. The cell keeps the untreated lattice, so a modified layer can be strained. Energies have no zero-point, thermal or spin–orbit terms, and none is a barrier. These values haven't been checked against measurements. The starting surface is a rearranged form, which a search with nothing added found below the surface as it was first made."], "members": [{"member": "F", "note": "The added atoms lie on the surface, and break none of its back bonds.", "r²SCAN+rVV10": -0.8, "RPBE": -0.82, "rev-vdW-DF2": -0.75, "HSE06": -0.81}, {"member": "Cl", "note": "The added atoms lie on the surface, and break none of its back bonds.", "r²SCAN+rVV10": -1.08, "RPBE": -1.01, "rev-vdW-DF2": -0.98, "HSE06": -1.1}, {"member": "Br", "note": "The added atoms lie on the surface, and break none of its back bonds.", "r²SCAN+rVV10": -1.22, "RPBE": -1.1, "rev-vdW-DF2": -1.08, "HSE06": -1.22}], "agreement": {"margin": 0.03, "all methods": {"on_each_member's_sign": {"agree": 3, "disagree": 0}, "on_each_pair's_order": {"agree": 3, "disagree": 0}}, "RPBE against r²SCAN+rVV10": {"on_each_member's_sign": {"agree": 3, "disagree": 0}, "on_each_pair's_order": {"agree": 3, "disagree": 0}, "mean_difference": 0.0567, "mean_absolute_difference_as_percent_of_the_mean_size": 6.8, "mean_absolute_difference_in_changes_between_members_as_percent_of_their_mean_size": 33.3}, "rev-vdW-DF2 against r²SCAN+rVV10": {"on_each_member's_sign": {"agree": 3, "disagree": 0}, "on_each_pair's_order": {"agree": 3, "disagree": 0}, "mean_difference": 0.0967, "mean_absolute_difference_as_percent_of_the_mean_size": 9.4, "mean_absolute_difference_in_changes_between_members_as_percent_of_their_mean_size": 21.4}, "HSE06 against r²SCAN+rVV10": {"on_each_member's_sign": {"agree": 3, "disagree": 0}, "on_each_pair's_order": {"agree": 3, "disagree": 0}, "mean_difference": -0.01, "mean_absolute_difference_as_percent_of_the_mean_size": 1.0, "mean_absolute_difference_in_changes_between_members_as_percent_of_their_mean_size": 4.8}}}, {"quantity": "the rise of the vacuum level over the slab's inside, in eV", "methods_and_checks": ["r²SCAN+rVV10, on the lowest structures that a search on learned potentials and DFT's relaxations found. A mean or a change counts from the starting surface. RPBE, rev-vdW-DF2 and HSE06 are single points on the r²SCAN+rVV10 structures and lattice, and of those only rev-vdW-DF2 has dispersion. The cell keeps the untreated lattice, so a modified layer can be strained. Energies have no zero-point, thermal or spin–orbit terms, and none is a barrier. These values haven't been checked against measurements. The starting surface is a rearranged form, which a search with nothing added found below the surface as it was first made."], "members": [{"member": "F", "r²SCAN+rVV10": 0.56, "RPBE": 0.54, "rev-vdW-DF2": 0.55, "HSE06": 0.57}, {"member": "Cl", "r²SCAN+rVV10": 1.41, "RPBE": 1.37, "rev-vdW-DF2": 1.36, "HSE06": 1.43}, {"member": "Br", "r²SCAN+rVV10": 1.61, "RPBE": 1.56, "rev-vdW-DF2": 1.54, "HSE06": 1.63}], "agreement": {"margin": 0.03, "all methods": {"on_each_member's_sign": {"agree": 3, "disagree": 0}, "on_each_pair's_order": {"agree": 3, "disagree": 0}}, "RPBE against r²SCAN+rVV10": {"on_each_member's_sign": {"agree": 3, "disagree": 0}, "on_each_pair's_order": {"agree": 3, "disagree": 0}, "mean_difference": -0.0367, "mean_absolute_difference_as_percent_of_the_mean_size": 3.1, "mean_absolute_difference_in_changes_between_members_as_percent_of_their_mean_size": 2.9}, "rev-vdW-DF2 against r²SCAN+rVV10": {"on_each_member's_sign": {"agree": 3, "disagree": 0}, "on_each_pair's_order": {"agree": 3, "disagree": 0}, "mean_difference": -0.0433, "mean_absolute_difference_as_percent_of_the_mean_size": 3.6, "mean_absolute_difference_in_changes_between_members_as_percent_of_their_mean_size": 5.7}, "HSE06 against r²SCAN+rVV10": {"on_each_member's_sign": {"agree": 3, "disagree": 0}, "on_each_pair's_order": {"agree": 3, "disagree": 0}, "mean_difference": 0.0167, "mean_absolute_difference_as_percent_of_the_mean_size": 1.4, "mean_absolute_difference_in_changes_between_members_as_percent_of_their_mean_size": 1.0}}}, {"quantity": "the energy to take off SrX₂(g), in eV", "methods_and_checks": ["r²SCAN+rVV10. Each value is one local removal from the lowest structure that a search found, with ligands from within 5 Å. What stays behind was only relaxed, so a value is an upper bound, and can jump by several eV between members with the atom that was within reach and how well its hole heals. All the methods share those structures, so their agreement doesn't make such a jump a trend in etching. None has been checked against a measurement. RPBE, rev-vdW-DF2 and HSE06 are single points on the r²SCAN+rVV10 structures and lattice, and of those only rev-vdW-DF2 has dispersion. The cell keeps the untreated lattice, so a modified layer can be strained. Energies have no zero-point, thermal or spin–orbit terms, and none is a barrier."], "members": [{"member": "F", "note": "Bonds cut: 6 Sr–O and 4 Sr–F. It had none of its 2 ligands, and took 2 from other atoms.", "r²SCAN+rVV10": 4.82, "RPBE": 3.11, "rev-vdW-DF2": 4.35, "HSE06": 4.04}, {"member": "Cl", "note": "Bonds cut: 6 Sr–O and 4 Sr–Cl. It had none of its 2 ligands, and took 2 from other atoms.", "r²SCAN+rVV10": 4.81, "RPBE": 3.07, "rev-vdW-DF2": 4.43, "HSE06": 3.96}], "agreement": {"margin": 0.03, "all methods": {"on_each_member's_sign": {"agree": 2, "disagree": 0}, "on_each_pair's_order": {"agree": 0, "disagree": 1}}, "RPBE against r²SCAN+rVV10": {"on_each_member's_sign": {"agree": 2, "disagree": 0}, "on_each_pair's_order": {"agree": 0, "disagree": 0, "too_close_to_tell": 1}, "mean_difference": -1.73, "mean_absolute_difference_as_percent_of_the_mean_size": 35.8, "mean_absolute_difference_in_changes_between_members_as_percent_of_their_mean_size": null}, "rev-vdW-DF2 against r²SCAN+rVV10": {"on_each_member's_sign": {"agree": 2, "disagree": 0}, "on_each_pair's_order": {"agree": 0, "disagree": 0, "too_close_to_tell": 1}, "mean_difference": -0.425, "mean_absolute_difference_as_percent_of_the_mean_size": 8.8, "mean_absolute_difference_in_changes_between_members_as_percent_of_their_mean_size": null}, "HSE06 against r²SCAN+rVV10": {"on_each_member's_sign": {"agree": 2, "disagree": 0}, "on_each_pair's_order": {"agree": 0, "disagree": 0, "too_close_to_tell": 1}, "mean_difference": -0.815, "mean_absolute_difference_as_percent_of_the_mean_size": 16.9, "mean_absolute_difference_in_changes_between_members_as_percent_of_their_mean_size": null}}}]}